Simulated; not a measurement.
{"property": "segregation of a dopant, solute or vacancy to a planar fault", "host": "Al3Sc", "host_structure": "L1₂", "fault": "coherent twin boundary on (1 1 1)", "guest": "Hf on a site of Sc", "series": ["Guests on sites of Sc at the coherent twin boundary on (1 1 1) in L1₂ Al3Sc"], "definition": "A segregation energy is that of the cell with the guest at a site, less that with it at the reference, 7.1 Å from the fault's middle. A negative one means that the fault binds the guest. The crystal is mirrored across the boundary.", "method": "r²SCAN, with plane waves and PAW, in a fixed periodic cell of 168 sites, in which the faults lie 16 Å apart and the guest 10.0 Å from its images. The learned potential PET-MAD, which knows no charge, relaxed 12 starts, with the guest or its neighbours pushed off each site. r²SCAN relaxed every atom, from each ideal site, keeping each start's symmetry. The plane waves faded out smoothly about a cutoff of 330 eV, with Gaussian smearing of 0.2 eV, and energies are taken to zero width. It was relaxed on 3×3×1 k-points, and its energy is on 7×7×2. The DFT code's search for lower electronic states ran on each final structure, on the coarser mesh, and included magnetic ones. PBEsol and RPBE repeated the main sites as single points on r²SCAN's structures, at 300 and 300 eV. The structures were scaled by 0.996 for PBEsol and 1.013 for RPBE, which brings the pure host to that functional's own volume. There is no spin–orbit coupling, and no vibration or temperature. Neighbours are listed out to 3.53 Å, or to 1.22 times the nearest one's distance if that is more.", "known_errors": "These segregation energies haven't been checked against measurements. Wider or longer cells, or denser k-meshes, moved the energies of ten substitutional solutes in nonmagnetic elemental metals by 0.005 eV (5%) on average, and at most by 0.02. Larger cells weren't tried in compounds. A search with three times the starts and no symmetry changed one of 13 cases drawn at random, none of them an interstitial, by over 0.01 eV. That was Ni in TiN, by 0.06, which can leave its site in several directions. A metal's expansion is an estimate, corrected by the finer mesh's stress and a guessed stiffness, and can differ by 0.05 Å from its relaxed structure's.", "doubts": ["Some of these results are doubtful; see the notes after them."], "segregation_energy_on_the_site_nearest_the_fault's_middle_eV": {"r2SCAN": 0.068, "PBEsol": 0.059, "RPBE": 0.053}, "agreement": "The methods agree on the sign. They span 0.015, or 25% of their mean size.", "lowest_site_near_the_fault": {"height_ang": -2.33, "segregation_energy_eV": {"r2SCAN": 0.048, "PBEsol": 0.041, "RPBE": 0.04}}, "sites": [{"height_ang": 0.0, "segregation_energy_eV": {"r2SCAN": 0.068, "PBEsol": 0.059, "RPBE": 0.053}, "r2SCAN": {"without_the_guest": {"neighbours_ang": "6 Al at 2.878, 6 Al at 2.891", "bader_charge_e": 1.27}, "neighbours_ang": "6 Al at 2.880, 6 Al at 2.891", "move_off_the_site_ang": 0.0, "bader_charge_e": 0.83, "segregation_on_the_coarser_mesh_eV": 0.052}}, {"height_ang": -2.33, "segregation_energy_eV": {"r2SCAN": 0.048, "PBEsol": 0.041, "RPBE": 0.04}, "r2SCAN": {"without_the_guest": {"neighbours_ang": "6 Al at 2.890, 3 Al at 2.898, 3 Al at 2.914", "bader_charge_e": 1.26}, "neighbours_ang": "3 Al at 2.882, 6 Al at 2.889, 3 Al at 2.916", "move_off_the_site_ang": 0.02, "bader_charge_e": 0.74, "segregation_on_the_coarser_mesh_eV": 0.046}}, {"height_ang": -4.69, "segregation_energy_eV": {"r2SCAN": 0.018}, "r2SCAN": {"without_the_guest": {"neighbours_ang": "3 Al at 2.878, 6 Al at 2.890, 3 Al at 2.896", "bader_charge_e": 1.26}, "neighbours_ang": "3 Al at 2.876, 9 Al at 2.892", "move_off_the_site_ang": 0.0, "bader_charge_e": 0.76, "segregation_on_the_coarser_mesh_eV": 0.012}}, {"height_ang": -7.06, "role": "the reference", "stands_at_eV": 0.0, "r2SCAN": {"without_the_guest": {"neighbours_ang": "9 Al at 2.889, 3 Al at 2.893", "bader_charge_e": 1.26}, "neighbours_ang": "6 Al at 2.887, 6 Al at 2.891", "move_off_the_site_ang": 0.0, "bader_charge_e": 0.75}}], "change_in_the_fault's_energy_for_each_percent_of_those_sites_mJ_per_m2": {"about": "It's an estimate for dilute guests spread at random, with no segregation. One part sums the energies on the 3 atomic planes of Sc nearest the fault, and is uncertain by about 0.3, from the reference alone. The other is from the fault's own stress, as each per cent changes the lattice by −0.009%, taken as alike along all axes.", "r2SCAN": 1.1, "its_parts": {"from_the_sites": 0.9, "from_the_lattice": 0.2}}, "relaxation_volume_at_the_reference_from_the_cell's_pressure_r2SCAN_ang3": -1.8, "clean_fault_r2SCAN": {"energy_mJ_per_m2": 72.7, "expansion_along_the_normal_ang": -0.05, "volume_for_each_site_ang3": 17.02}, "perfect_crystal_r2SCAN": {"space_group": "Pm-3m (221)", "unstrained_cell_to_which_the_indices_refer": {"a_ang": 4.087, "b_ang": 4.087, "c_ang": 4.087, "alpha": 90.0, "beta": 90.0, "gamma": 90.0}, "bulk_modulus_at_fixed_shape_and_sites_GPa": 94}, "structures_r2SCAN": {"about": "The atoms are those nearest the guest, in Å from it, with z along the fault's normal.", "cell_ang": [[8.669, -5.005, 0.0], [0.0, 10.01, 0.0], [0.0, 0.0, 32.951]], "at_a_height_of_0.0_ang": ["Hf 0.000 0.000 0.000", "Al -1.444 -0.834 -2.347", "Al 0.000 1.668 -2.347", "Al 1.444 -0.834 -2.347", "Al 1.444 -0.834 2.347", "Al 0.000 1.668 2.347", "Al -1.444 -0.834 2.347", "Al 1.372 2.545 0.000", "Al 2.890 -0.084 0.000", "Al -1.518 -2.461 0.000", "Al 1.518 -2.461 0.000", "Al -2.890 -0.084 0.000", "Al -1.372 2.545 0.000", "Sc 2.889 1.668 -2.326", "Sc 2.889 1.668 2.326", "Sc 0.000 -3.335 -2.326", "Sc 0.000 -3.335 2.326", "Sc -2.889 1.668 -2.326", "Sc -2.889 1.668 2.326", "Al -4.263 -2.461 0.000", "Al 0.000 4.922 0.000", "Al 4.263 -2.461 0.000", "Al 1.441 0.832 -4.696", "Al 0.000 -1.664 -4.696", "Al -1.441 0.832 -4.696", "Al -1.441 0.832 4.696", "Al 0.000 -1.664 4.696", "Al 1.441 0.832 4.696", "Al -1.444 4.173 -2.344", "Al -1.444 4.173 2.344"], "at_the_reference": ["Hf 0.000 0.000 0.000", "Al -1.447 -0.835 -2.354", "Al 0.000 1.671 -2.354", "Al 1.447 -0.835 -2.354", "Al 1.444 0.833 2.358", "Al 0.000 -1.667 2.358", "Al -1.444 0.833 2.358", "Al 2.891 -0.002 0.002", "Al 1.444 2.504 0.002", "Al 1.447 -2.503 0.002", "Al -1.447 -2.503 0.002", "Al -1.444 2.504 0.002", "Al -2.891 -0.002 0.002", "Sc 2.889 1.668 -2.353", "Sc 0.000 -3.336 -2.353", "Sc -2.889 1.668 -2.353", "Sc -2.889 -1.668 2.369", "Sc 2.889 -1.668 2.369", "Sc 0.000 3.336 2.369", "Al -1.441 -0.832 4.712", "Al 0.000 1.664 4.712", "Al 1.441 -0.832 4.712", "Al 4.332 -0.838 -2.353", "Al -2.892 -3.332 -2.353", "Al -1.440 4.171 -2.353", "Al 1.440 4.171 -2.353", "Al 2.892 -3.332 -2.353", "Al -4.332 -0.838 -2.353", "Al 1.444 0.834 -4.715", "Al 0.000 -1.667 -4.715"]}, "notes_on_the_results": {"doubts": ["The two farthest sites differ by 0.018 eV, or 26% of the largest energy near the fault, so the reference is that uncertain."]}, "run_times": ["r²SCAN relaxation of the perfect crystal, in the DFT code (4 atoms): 14 s on 8 vCPUs (AMD EPYC).", "a search of a boundary's structures on the learned potential PET-MAD (56 atoms): 54 s on 16 vCPUs (AMD EPYC).", "r²SCAN relaxation of a fault, with single points of it and of the perfect crystal, in the DFT code (56 atoms): 358 s on 16 vCPUs (AMD EPYC).", "a search of a guest's sites and forms on the learned potential PET-MAD (168 atoms): 66 s on 16 vCPUs (AMD EPYC).", "r²SCAN runs of the wide cell without a guest, in the DFT code, 2 runs (168 atoms): 37 to 114 s each on 16 vCPUs (AMD EPYC, Intel Xeon).", "r²SCAN relaxation and single point of a guest at one site, in the DFT code, 4 runs (168 atoms): 245 to 413 s each on 32 vCPUs (AMD EPYC, AMD EPYC 9755).", "PBEsol search for the perfect crystal's volume, in the DFT code (4 atoms): 5 s on 8 vCPUs (AMD EPYC).", "PBEsol single points on r²SCAN's structures, in the DFT code, 3 runs (168 atoms): 181 to 301 s each on 16 vCPUs (AMD EPYC, Intel Xeon 6975P-C).", "RPBE search for the perfect crystal's volume, in the DFT code (4 atoms): 6 s on 8 vCPUs (AMD EPYC).", "RPBE single points on r²SCAN's structures, in the DFT code, 3 runs (168 atoms): 218 to 433 s each on 16 vCPUs (AMD EPYC 9755, Intel Xeon 6975P-C)."]}